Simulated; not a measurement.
{"property": "how strain changes a point defect's energies", "host": "zinc-blende GaSb", "formula": "GaSb", "defect": "a vacancy of Sb", "symbol": "v_Sb", "method": "Plane-wave PAW DFT, in a supercell of 256 sites with one k-point away from Γ, Gaussian smearing of 0.01 eV and no symmetry, at 0 K and without vibrations, dispersion or spin–orbit coupling. Each charge starts from its own lowest site, structure and spin, which a search of many sites, rebonded shapes and random moves had found in r²SCAN and HSE06, without strain and with an older build. Other low shapes or spins were tried again here, and any that came lower was taken. HSE06 relaxed the atoms to 0.005 eV/Å without strain, and to 0.01 at each strain of the series. DD-r²SCAN and r²SCAN each moved the atoms again, without strain. Each method has its own lattice and elastic constants, and its cutoff's middle is 390 eV in HSE06, 450 eV in DD-r²SCAN and 450 eV in r²SCAN. DD-r²SCAN is a dielectric-dependent global hybrid on r²SCAN, whose 6.5% of exact exchange is the inverse of r²SCAN's optical permittivity. Each relaxed cell was searched for lower electronic states. A strained one starts from the unstrained structure and magnetic order, so another form may come lower under strain. Dipoles come from the stress less the perfect supercell's, averaged over the defect's own symmetry. Charged formation energies have Kumagai and Oba's correction, with r²SCAN's static permittivity and its slope in the strain. Their dipoles take the band edge's own slope, in place of the program's estimated offset.", "known_error": "Against measurements, and as a share of their mean size, HSE06 missed the volumes of 12 dopants in Si, Ge, GaAs and diamond by 20% on average, the pressure shifts of 16 levels in Si, Ge, GaAs and InP by 19%, and the traceless dipoles of 6 defects in Si and diamond by 26%, with every clear sign right. Most of those levels' shifts are largely the band's own. No other host was checked, and so no oxide or nitride.", "definitions": "Strain and stress are positive in tension. The conventional cell's a lies along x and its b in the plane of x and y, and tensors are listed as xx, yy, zz, yz, xz and xy. The elastic dipole is minus the formation energy's slope in the strain, with the atoms' chemical potentials fixed. The relaxation volume is that energy's slope in the pressure, where 1 Å³ is 6.24 meV/GPa. It's the crystal's change of volume at a fixed number of sites. An atom's listed neighbours are only its nearest, and may leave out bonds that are over about a tenth longer. So these volumes and the series leave out the new site that a vacancy's atom may take elsewhere, which its formation volume and enthalpy would include. A charged defect's values depend on where its electrons go, and have the Fermi level tied to the valence band's top unless they name the conduction band. Where a strain splits either edge, dipoles and slopes take its mean, while the series takes the highest valence state and the lowest conduction one. Under biaxial strain the crystal is a film on the named plane with a free face, and under uniaxial stress a bar along the named direction with free sides, both by linear elasticity. Slopes are for the printed orientation under each equivalent plane or direction. The series takes at each sign the one that lowers the energy most, as if the defect could turn.", "notes": ["By the search it can also take the charge -1, at which it wasn't strained."], "host_crystal": {"space_group": "F-43m", "a_b_c_Å": {"HSE06": [6.141, 6.141, 6.141], "DD-r²SCAN": [6.122, 6.122, 6.122], "r²SCAN": [6.132, 6.132, 6.132]}, "volume_per_atom_Å3": {"HSE06": 28.94, "DD-r²SCAN": 28.68, "r²SCAN": 28.82}, "bulk_modulus_GPa": {"HSE06": 54, "DD-r²SCAN": 55, "r²SCAN": 54}, "elastic_constants_in_HSE06_GPa": {"C11": 87, "C12": 37, "C44": 44}, "band_gap_eV": {"HSE06": 0.73, "DD-r²SCAN": 0.73, "r²SCAN": 0.42}, "gap_under_pressure_meV_per_GPa": {"HSE06": 153.1, "DD-r²SCAN": 145.1, "r²SCAN": 141.1}, "dipole_to_add_per_unit_charge_for_the_conduction_band_in_HSE06_eV": [8.2, 8.2, 8.2, 0.0, 0.0, 0.0]}, "states": [{"charge": 1, "net_spin_μB": 0, "structure_in_HSE06": {"point_group_within_0.04_Å": "mm2", "in_words": "A site of Sb, which in the perfect crystal has 4 neighbours at a mean 2.66 Å, is empty, with 2 Ga at 2.11 Å and 2 Ga at 3.14 Å from its middle. The host's other largest moves are Ga by 0.67 Å, Ga by 0.66 Å, Ga by 0.48 Å and Ga by 0.48 Å.", "nearest_atoms_Å": ["Ga -1.48 -1.06 1.06", "Ga -1.48 1.07 -1.07", "Ga 1.80 -1.81 -1.81", "Ga 1.81 1.81 1.81"]}, "elastic_dipole_eV": {"HSE06": [-0.2, -5.1, -5.1, 6.0, 0.0, 0.0], "DD-r²SCAN": [-0.8, -5.4, -5.4, 5.8, 0.0, 0.0], "r²SCAN": [-1.1, -5.4, -5.4, 5.5, 0.0, 0.0]}, "relaxation_volume_Å3": {"HSE06": -10.4, "DD-r²SCAN": -11.3, "r²SCAN": -11.7}, "relaxation_volume_with_the_Fermi_level_at_the_conduction_band_Å3": {"HSE06": 14.2, "DD-r²SCAN": 11.9, "r²SCAN": 10.9}, "slopes_of_the_formation_energy": {"meV_per_%_of_biaxial_strain": {"(0 0 1), (0 1 0)": {"HSE06": 10, "DD-r²SCAN": 16, "r²SCAN": 19}, "(1 0 0)": {"HSE06": 100, "DD-r²SCAN": 102, "r²SCAN": 98}}, "meV_per_%_of_strain_under_uniaxial_stress": {"[1 1 0], [1 -1 0], [1 0 -1], [1 0 1]": {"HSE06": 5, "DD-r²SCAN": 8, "r²SCAN": 9}, "[0 1 1]": {"HSE06": -13, "DD-r²SCAN": -10, "r²SCAN": -9}, "[0 1 -1]": {"HSE06": 110, "DD-r²SCAN": 109, "r²SCAN": 104}}}}], "agreement_of_the_methods": "Each of the defect's volumes and slopes has 3 methods. Of the 7 that aren't close to zero, they agree on every sign, and their range is a median 23% of the largest size.", "series_in_HSE06": {"hydrostatic_pressure": {"volume_change_%": [-1.5, 0.0, 1.5], "pressure_GPa": [0.83, 0.0, -0.77], "band_gap_eV": [0.858, 0.734, 0.612], "charge_+1": {"change_in_formation_energy_meV": [-61, 0, 44], "the_same_at_the_conduction_band_meV": [62, 0, -79], "mean_distance_from_an_empty_site_of_Sb_to_its_neighbours_Å": [2.576, 2.625, 2.668]}}, "biaxial_strain_on_(0 0 1)_unless_another_is_named": {"strain_%": [-2.0, -1.0, 0.0, 1.0, 2.0], "stress_GPa": [-2.0, -0.96, 0.0, 0.9, 1.73], "volume_change_per_unit_strain": 1.16, "band_gap_eV": [0.836, 0.788, 0.734, 0.565, 0.399], "rise_of_the_valence_top_beyond_its_mean_slope_meV": [84, 40, 0, 73, 143], "what_spin–orbit_coupling_would_add_to_that_rise_meV": [4, 1, 0, -33, -59], "charge_+1": {"plane": ["(1 0 0)", "(1 0 0)", null, "(0 0 1)", "(0 0 1)"], "change_in_formation_energy_meV": [-180, -76, 0, 72, 118], "the_same_at_the_conduction_band_meV": [-78, -22, 0, -98, -218], "mean_distance_from_an_empty_site_of_Sb_to_its_neighbours_Å": [2.581, 2.601, 2.625, 2.663, 2.703]}}, "uniaxial_stress_along_[1 1 0]_unless_another_is_named": {"strain_%": [-1.0, 0.0, 1.0], "stress_GPa": [-0.93, 0.0, 0.88], "volume_change_per_unit_strain": 0.56, "band_gap_eV": [0.717, 0.734, 0.653], "rise_of_the_valence_top_beyond_its_mean_slope_meV": [61, 0, 34], "what_spin–orbit_coupling_would_add_to_that_rise_meV": [-27, 0, -6], "charge_+1": {"direction": ["[0 1 -1]", null, "[0 1 1]"], "change_in_formation_energy_meV": [-56, 0, 14], "the_same_at_the_conduction_band_meV": [-73, 0, -67], "mean_distance_from_an_empty_site_of_Sb_to_its_neighbours_Å": [2.619, 2.625, 2.644]}}}, "run_times": ["r²SCAN relaxation and search for lower states of the perfect supercell, in the DFT code (256 atoms): 336 s on 32 vCPUs (Intel Xeon).", "r²SCAN relaxation, in the DFT code, 3 runs (255 atoms): 299 to 390 s each on 32 vCPUs (Intel Xeon).", "HSE06 relaxation and search for lower states of the perfect supercell, in the DFT code (256 atoms): 101 s on one H100.", "HSE06 relaxation and search for lower states, in the DFT code (255 atoms): 116 s on one H100.", "HSE06 relaxations and searches for lower states under strain of the perfect supercell, in the DFT code, 5 runs (256 atoms): 193 to 389 s each on one H100.", "HSE06 relaxations and searches for lower states under strain, in the DFT code (255 atoms): 783 s on one H100.", "DD-r²SCAN relaxation and search for lower states of the perfect supercell, in the DFT code (256 atoms): 137 s on one H100.", "DD-r²SCAN relaxation and search for lower states, in the DFT code (255 atoms): 142 s on one H100.", "r²SCAN relaxation and search for lower states, in the DFT code (255 atoms): 447 s on 32 vCPUs (AMD EPYC)."]}